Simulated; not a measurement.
{"formula": "Ti10C9", "space_group": "C2/c", "property": "Bader charges", "method": {"name": "r²SCAN, with Bader's analysis of the density", "program": "our DFT code", "known_error": "In our tests on over 100 crystals, our DFT code's and VASP's mean charges of an element differed by 0.01 e in the median, and by about 0.3 e at most, in perchlorates, where our DFT code's match a calculation with all the electrons."}, "notes": ["Sites are numbered by element in the order of the structure's list, and are given only where an element's atoms differ by 0.05 e or more.", "A Bader charge is not an oxidation state: in a salt it's usually smaller, and in an alloy it also counts how the atoms share the space.", "Our own script averages the atoms' charges, and gives any maximum of the density on a bond between two like atoms of a non-metal or metalloid to those atoms.", "Electrons between the atoms, as in an electride, count as an atom's unless the density has a maximum there."], "values": {"mean_charges_e": {"Ti": 1.69, "C": -1.87}, "charges_of_unlike_sites_e": {"Ti1": 1.65, "Ti2": 1.59, "Ti3": 1.79, "Ti4": 1.63, "Ti5": 1.78}, "mean_basin_volumes_Å3": {"Ti": 8.7, "C": 12.9}}, "structure": {"cell": {"a": 14.979, "b": 6.139, "c": 10.151, "beta": 119.45}, "sites": [["Ti", "8f", 0.0523, 0.1354, 0.1435], ["Ti", "8f", 0.0529, 0.3856, 0.6481], ["Ti", "8f", 0.1487, 0.3717, 0.4465], ["Ti", "8f", 0.1567, 0.1226, 0.9571], ["Ti", "8f", 0.2471, 0.1245, 0.7497], ["C", "4e", 0, 0.376, 0.25], ["C", "8f", 0.0991, 0.1238, 0.55], ["C", "8f", 0.0984, 0.3734, 0.0497], ["C", "8f", 0.1983, 0.1222, 0.3497], ["C", "8f", 0.2002, 0.3736, 0.8512]], "relaxed_in": "r²SCAN", "starting_structure": "a guess, made by putting other elements into another crystal's structure, and relaxing or resizing it with learned potentials"}, "ground_state": {"method": "r²SCAN", "program": "our DFT code", "energy_above_hull_meV_per_atom": 1, "magnetic_order": "none"}, "run_times": {"this_property": ["Our DFT code, r²SCAN single point with Bader charges (38 atoms, 240 k-points): 54 s on 16 vCPUs (AMD EPYC)."]}}